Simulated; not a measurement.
{"material": "Im-3m Fe(100) on F-43m YNiSb(100)", "family": "metals on semiconductors and insulators", "design": {"substrate": "YNiSb", "film": "Fe", "fit": 1}, "method": "One abrupt interface between two stoichiometric slabs in vacuum, at 0 K, with the film strained to the substrate. Indices are on the axes of each space group's standard setting. Each crystal was relaxed beforehand in r²SCAN+rVV10 in VASP. The learned potential PET-MAD ranked its faces and endings, and with D3 chose the arrangement, and but for magnetic metals and some other magnets set the film's thinning and inner displacements and each slab's far face, which DFT holds as they are. r²SCAN+rVV10 in our DFT code (PAW, 480 eV, dipole correction) relaxed up to 6 Å on each side of the interface, and the same atoms of each slab alone, for up to three pairs of endings. The values are those of the pair with the highest work of separation less the cost of its two cuts, which is the potential's less what the bare slabs gain in DFT. Band edges are those of the unstrained bulk crystals in HSE06, plus any spin–orbit shift from r²SCAN in VASP, lined up by the atoms' potentials in each slab's middle, and followed to the interface along any field there.", "check_against_measurements": {"summary": "The barriers were compared with published measurements on 249 pairs, whatever face was measured and with a pair's two barriers related by its measured gap, and were 0.45 eV off for electrons and 0.53 for holes (root mean square), with the largest misses on wide gaps. Their differences between two substrates under one metal beat predicting none, though for electrons only narrowly without the gaps of over 5 eV, but those between two metals on one substrate didn't: they were 0.44 eV off against 0.38, though 70% of those measured at 0.2 eV or more had the right sign. The works were compared with those of 62 pairs, mostly from liquid drops on ceramics or glass and then raised by 28% (the median by which the solid metals' calculated surface energies exceed their liquids' measured surface tensions), and were 0.76 J/m² too high on average, most of all on nitrides, SiC and diamond, and their differences were worse than predicting none (1.04 against 0.54 J/m²). The dipole is unchecked. Where two metals' barriers were calculated to differ by 0.65 eV or more, the measured difference was typically a third of that, so a ranking of metals is the calculation's, and may not hold in real contacts. The 25 electron barriers that were calculated at 0.6 eV or less, with 1.5 eV or more for holes, were 0.5 eV too low on average. About a fifth of the library was added after this comparison: most of its magnets, ordered alloys and semimetals, every crystal of over 24 atoms, and those with Pr, Nd or a noble gas. Eleven electron barriers with those metals, seven of them Cr's, were then 0.77 eV off, or 0.43 without Cr on BN, which was 2.2 eV too low. Three more were stopped unfinished.", "properties": {"electron barrier": {"bar": "missed, with an error in a change of substrate of 0.63 eV, against a bar of 0.40 and 1.31 for predicting no change", "least_change_taken_as_resolved": "0.65 eV"}, "hole barrier": {"bar": "missed, with an error in a change of substrate of 0.80 eV, against a bar of 0.40 and 1.71 for predicting no change", "least_change_taken_as_resolved": "0.8 eV"}}, "failed": {"a barrier's change between two metals on one substrate": "an error of 0.44 eV, against a bar of 0.40 and 0.38 for predicting no change", "work of separation": "an error in a change of 1.04 J/m², against a bar of 0.45 and 0.54 for predicting no change"}}, "known_limit": "Against measurements of liquid metals on crystals with a gap, this method's works of separation did worse than predicting no change. They are those of ideal, clean faces, and can be many times the measured ones, above all on diamond, SiC and nitrides. Our DFT code often warns that a k-mesh, which is shifted off Γ, lacks the crystal's symmetry. For 107 bulk crystals with that warning, the HSE06 gaps were within 0.1 eV of VASP's. Its effect on the slabs is untested.", "warnings": ["Nothing tests how far the two crystals would react in time, or whether this interface could be grown. Other faces, endings or oxygen contents can give very different values."], "caution": "Some of these results are doubtful; see the notes after them.", "substrate": {"formula": "YNiSb", "space_group": "F-43m", "lattice_lengths_A": [6.312, 6.312, 6.312], "face": "(100)", "cells_in_the_ending": 2, "outer_planes_before_relaxing": "Ni, Y₂Sb₂ at 1.6 Å", "on_the_relaxed_bare_face": "each element's outermost atom lies at a depth of 0.0 Å for Ni, 1.1 Å for Sb and 1.1 Å for Y", "hse06_gap_eV": 0.4, "r2scan_rvv10_gap_without_spin_orbit_coupling_eV": 0.4, "spin_orbit_coupling_included": true, "bare_ionisation_energy_eV": 3.81, "bare_electron_affinity_eV": 3.41}, "film": {"formula": "Fe", "space_group": "Im-3m", "lattice_lengths_A": [2.855, 2.855, 2.855], "face": "(100)", "cells_in_the_ending": 1, "outer_planes_before_relaxing": "Fe, Fe at 1.4 Å, Fe at 2.9 Å", "note": "The lattice lengths are the unstrained crystal's, and the bare levels the strained film's.", "bare_work_function_eV": 3.84}, "fit": "5 cells of Fe(100) on 2 of YNiSb(100), with [012] along [001], in 39.8 Å² and 87 atoms; the film is strained by −1.1% and −1.1% in the plane and +1.2% along its normal", "values": {"electron_barrier_eV": 0.18, "hole_barrier_eV": 0.22, "work_of_separation_J_per_m2": 2.57, "shortest_distance_across_A": 2.36, "interface_dipole_eV": 0.26}, "standard_errors": {}, "definitions": {"electron_barrier_eV": "The substrate's conduction edge less the Fermi level.", "hole_barrier_eV": "The Fermi level less the substrate's valence edge.", "work_of_separation_J_per_m2": "The energy to part the interface into two relaxed slabs, with the film still strained.", "shortest_distance_across_A": "The shortest distance between an atom of the substrate and one of the film.", "interface_dipole_eV": "How far joining raises the film's levels against the substrate's, from where a common vacuum level puts them."}, "search": ["the learned potential PET-MAD, with D3's dispersion, relaxed 32 placings, and has a work of separation of 3.32 J/m² for this one", "YNiSb(100) is made neutral by a partly filled outer plane, and ends, before relaxing and in 2 cells of its face, in Ni, Y₂Sb₂ at 1.6 Å", "the potential has no spin, and was given Cr in place of Fe", "in the search, ferromagnetic Fe kept its bulk's structure throughout"], "other_endings": [], "bonding": "shortest distance across 2.36 Å (Fe–Ni, the film's atom first); contacts within 1.17 times their covalent radii and 0.7 Å of both atoms' shortest: Fe–Ni 12.5 per nm² at 2.36–2.67 Å, Fe–Sb 5.0 per nm² at 2.81–2.82 Å, Fe–Y 10.0 per nm² at 2.94–3.24 Å", "structure": {"cell_A": [[4.463, 4.463, 0.0], [-4.463, 4.463, 0.0], [0.0, 0.0, 48.0]], "symbols": "Ni Y Sb Y Sb Ni Ni Y Sb Y Sb Ni Ni Y Sb Y Sb Ni Ni Y Sb Y Sb Ni Ni Y Sb Y Sb Ni Ni Y Sb Y Sb Ni Ni Y Sb Y Sb Ni Fe Fe Fe Fe Fe Fe Fe Fe Fe Fe Fe Fe Fe Fe Fe Fe Fe Fe Fe Fe Fe Fe Fe Fe Fe Fe Fe Fe Fe Fe Fe Fe Fe Fe Fe Fe Fe Fe Fe Fe Fe Fe Fe Fe Fe", "substrate_atoms": 42, "positions_from_the_learned_potential_A": [[-2.23, 4.47, 6.9], [4.38, 4.47, 8.08], [-2.23, 2.24, 8.03], [0.08, 4.47, 8.08], [-2.23, 6.69, 8.03], [0.0, 6.7, 9.65], [-0.0, 2.23, 9.65], [-2.23, 6.69, 11.21], [0.01, 4.46, 11.21], [-2.23, 2.24, 11.21], [4.45, 4.46, 11.21], [-2.23, 4.46, 12.78], [2.23, 4.46, 12.78], [-4.46, 4.46, 14.36], [-2.23, 2.23, 14.36], [0.0, 4.46, 14.36], [-2.23, 6.69, 14.36], [-0.0, 6.69, 15.93], [-0.0, 2.23, 15.93], [2.23, 2.23, 17.51], [0.0, 4.46, 17.51], [-2.23, 2.23, 17.51], [0.0, 0.0, 17.51], [-2.23, 4.46, 19.09], [2.23, 4.46, 19.09], [-4.46, 4.46, 20.67], [-2.23, 2.23, 20.67], [0.0, 4.46, 20.67], [-2.23, 6.69, 20.67], [0.0, 6.69, 22.25], [0.0, 2.23, 22.25], [-2.23, 6.67, 23.77], [-0.02, 4.46, 23.81], [-2.23, 2.25, 23.89], [-4.45, 4.46, 23.8], [-2.22, 4.53, 25.4], [2.22, 4.37, 25.17], [4.19, 4.53, 26.95], [-2.24, 2.83, 27.37], [0.32, 4.85, 26.96], [2.22, 2.24, 26.9], [0.15, 2.36, 28.29], [0.2, 6.77, 41.1], [1.09, 4.98, 39.66], [0.2, 6.77, 38.21], [1.09, 4.98, 36.77], [0.2, 6.77, 35.32], [1.09, 4.98, 33.88], [0.2, 6.77, 32.43], [1.09, 4.98, 30.99], [0.2, 6.77, 29.54], [2.88, 5.87, 41.1], [3.77, 4.09, 39.66], [2.88, 5.87, 38.21], [3.77, 4.09, 36.77], [2.88, 5.87, 35.32], [3.77, 4.09, 33.88], [2.88, 5.87, 32.43], [3.77, 4.09, 30.99], [2.88, 5.87, 29.54], [-0.69, 4.09, 41.1], [0.2, 2.3, 39.66], [-0.69, 4.09, 38.21], [0.2, 2.3, 36.77], [-0.69, 4.09, 35.32], [0.2, 2.3, 33.88], [-0.69, 4.09, 32.43], [0.2, 2.3, 30.99], [-0.69, 4.09, 29.54], [1.99, 3.19, 41.1], [-1.58, 5.87, 39.66], [1.99, 3.19, 38.21], [-1.58, 5.87, 36.77], [1.99, 3.19, 35.32], [-1.58, 5.87, 33.88], [1.99, 3.19, 32.43], [-1.58, 5.87, 30.99], [1.99, 3.19, 29.54], [-3.37, 4.98, 41.1], [-2.48, 3.19, 39.66], [-3.37, 4.98, 38.21], [-2.48, 3.19, 36.77], [-3.37, 4.98, 35.32], [-2.48, 3.19, 33.88], [-3.37, 4.98, 32.43], [-2.48, 3.19, 30.99], [-3.37, 4.98, 29.54]], "relaxed_positions_A": [[-2.23, 4.47, 6.9], [4.38, 4.47, 8.08], [-2.23, 2.24, 8.03], [0.08, 4.47, 8.08], [-2.23, 6.69, 8.03], [0.0, 6.7, 9.65], [-0.0, 2.23, 9.65], [-2.23, 6.69, 11.21], [0.01, 4.46, 11.21], [-2.23, 2.24, 11.21], [4.45, 4.46, 11.21], [-2.23, 4.46, 12.78], [2.23, 4.46, 12.78], [-4.46, 4.46, 14.36], [-2.23, 2.23, 14.36], [0.0, 4.46, 14.36], [-2.23, 6.69, 14.36], [0.0, 6.69, 15.93], [0.0, 2.23, 15.93], [2.23, 2.23, 17.51], [0.0, 4.46, 17.51], [-2.23, 2.23, 17.51], [0.0, 0.0, 17.51], [-2.23, 4.46, 19.09], [2.23, 4.46, 19.09], [-4.46, 4.46, 20.67], [-2.23, 2.23, 20.67], [0.0, 4.46, 20.67], [-2.23, 6.69, 20.67], [0.0, 6.69, 22.25], [0.0, 2.23, 22.25], [-2.23, 6.69, 23.81], [-0.0, 4.47, 23.83], [-2.23, 2.24, 23.83], [-4.46, 4.46, 23.83], [-2.22, 4.46, 25.41], [2.23, 4.47, 25.35], [4.38, 4.31, 27.02], [-2.13, 2.29, 27.0], [0.1, 4.62, 27.02], [2.16, 2.2, 26.92], [0.08, 2.22, 28.42], [0.14, 6.68, 41.2], [1.03, 4.89, 39.76], [0.14, 6.68, 38.31], [1.03, 4.89, 36.87], [0.14, 6.68, 35.42], [1.03, 4.89, 33.98], [0.14, 6.68, 32.54], [0.99, 4.89, 31.06], [0.23, 6.73, 29.47], [2.82, 5.78, 41.2], [3.71, 4.0, 39.76], [2.82, 5.78, 38.31], [3.71, 4.0, 36.87], [2.82, 5.78, 35.42], [3.71, 4.0, 33.98], [2.82, 5.77, 32.52], [3.72, 3.99, 31.04], [2.73, 5.74, 29.6], [-0.76, 4.0, 41.2], [0.14, 2.21, 39.76], [-0.76, 4.0, 38.31], [0.14, 2.21, 36.87], [-0.76, 4.0, 35.42], [0.14, 2.21, 33.98], [-0.76, 4.0, 32.53], [0.14, 2.21, 31.08], [-0.82, 4.03, 29.74], [1.92, 3.11, 41.2], [-1.65, 5.78, 39.76], [1.92, 3.11, 38.31], [-1.65, 5.78, 36.87], [1.92, 3.11, 35.42], [-1.65, 5.79, 33.98], [1.92, 3.12, 32.52], [-1.63, 5.82, 31.1], [1.98, 3.11, 29.57], [-3.43, 4.89, 41.2], [-2.54, 3.11, 39.76], [-3.43, 4.89, 38.31], [-2.54, 3.11, 36.87], [-3.43, 4.89, 35.42], [-2.54, 3.1, 33.98], [-3.44, 4.9, 32.53], [-2.55, 3.08, 31.12], [-3.38, 4.83, 29.69]], "largest_force_eV_per_A": 0.066}, "notes_on_the_results": {"warnings": ["The slab of YNiSb carries a field, by which its levels are put 0.12 eV higher at the interface than in its middle. The values are less sure for that.", "Alone, the slab of YNiSb has states deep in its gap, as a face that isn't fully reconstructed does. Its bare levels, the dipole and the work may therefore be far from a real surface's, and so may the line-up where the crystals hardly bond."]}, "run_times": ["structure search with the learned potential PET-MAD and D3 (87 atoms): 94 s on 16 vCPUs (AMD EPYC).", "r²SCAN+rVV10 potentials and edges of a bulk crystal in our DFT code (3 atoms): 7 s on 16 vCPUs (Intel Xeon).", "HSE06 band edges of a bulk crystal in our DFT code (3 atoms): 7 s on 16 vCPUs (AMD EPYC).", "r²SCAN+rVV10 relaxation of a slab in our DFT code, 3 runs (42 to 87 atoms): 72 to 2,942 s each on 16 vCPUs (AMD EPYC, Intel Xeon).", "r²SCAN+rVV10 single point of a slab in our DFT code (87 atoms): 578 s on 60 vCPUs (Intel Xeon).", "r²SCAN+rVV10 single point of a slab in our DFT code, 2 runs (42 to 45 atoms): 67 to 69 s each on 16 vCPUs (AMD EPYC)."]}